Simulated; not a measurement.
{"material": "amorphous Si₅₁Mg₄₂Ti₇ oxynitride with 9% N", "family": "silicate, aluminate and oxynitride glasses", "design": {"Al": 0, "Mg": 42, "Sr": 0, "La": 0, "Y": 0, "Sc": 0, "Ta": 0, "Ti": 7, "nitrogen": 9}, "nominal_atomic_percent": {"Si": 20.3, "Mg": 16.72, "Ti": 2.79, "O": 54.77, "N": 5.42}, "method": "One small cell of this glass, which a learned potential quenched from the melt. r²SCAN in the DFT code relaxed the atoms without spin, in a cell whose volume the potential had set, and HSE06 was run on the result. A gap lies between a cell's highest filled and lowest empty levels at Γ, so tail and defect states count. The formation energy is from the elements' crystals and O₂ and N₂ molecules, with no correction. The quench is many orders of magnitude faster than any real melt's, and the glass has no hydrogen or pores, so a deposited film may be denser or lighter. This composition may crystallise, unmix or lose nitrogen when it is really melted.", "check_against_measurements": "None of these values has been checked against measurements.", "atoms_in_the_cell": {"Mg": 14, "N": 4, "O": 44, "Si": 16, "Ti": 2}, "shows_crystalline_order": false, "formation_energy_ev_per_atom": -2.775, "r2scan_gap_ev": 3.19, "hse06_gap_ev": 4.413, "relaxation": {"converged": true, "steps": 7, "energy_change_ev": -0.102, "largest_force_left_ev_per_angstrom": 0.052}, "structure_from_the_learned_potential": {"cubic_cell_side_angstrom": 10.026, "positions_angstrom": {"Mg": [[5.917, 2.519, 8.762], [3.459, 1.118, 0.591], [8.105, 2.794, 3.518], [6.002, 2.067, 1.445], [0.66, 5.383, 8.59], [7.847, 7.112, 9.901], [6.267, 7.95, 3.342], [0.754, 8.094, 0.497], [8.923, 1.851, 0.384], [1.866, 5.75, 4.117], [2.925, 5.248, 1.041], [8.853, 9.569, 5.27], [8.799, 3.192, 6.696], [6.432, 7.972, 6.824]], "N": [[9.878, 9.563, 1.698], [9.258, 3.54, 1.719], [2.36, 1.706, 8.827], [1.397, 7.357, 8.531]], "O": [[0.476, 3.008, 4.033], [9.651, 2.179, 8.578], [9.551, 7.925, 6.524], [5.519, 4.917, 5.929], [7.744, 1.103, 1.958], [5.312, 7.842, 5.148], [0.955, 0.486, 4.135], [4.768, 8.332, 1.92], [7.179, 5.543, 1.186], [7.366, 3.197, 9.978], [4.191, 6.236, 7.758], [2.214, 4.479, 9.382], [1.789, 4.565, 2.459], [3.075, 8.483, 6.434], [9.082, 5.454, 9.716], [6.422, 3.539, 2.656], [3.804, 8.82, 9.46], [2.98, 7.591, 3.807], [5.661, 0.704, 9.956], [7.27, 8.553, 1.247], [0.939, 2.082, 6.393], [6.487, 5.951, 3.638], [6.944, 2.299, 7.163], [3.853, 9.852, 4.36], [4.43, 1.486, 2.453], [7.074, 9.733, 6.352], [0.074, 6.315, 4.547], [4.342, 2.947, 10.006], [4.588, 5.444, 1.889], [9.651, 5.133, 6.956], [2.867, 5.234, 5.665], [6.332, 7.895, 8.828], [2.456, 9.609, 1.976], [8.321, 1.515, 5.118], [5.621, 1.615, 4.924], [9.189, 8.361, 9.219], [7.943, 8.98, 3.639], [2.978, 2.185, 4.617], [3.997, 3.618, 7.56], [7.896, 4.101, 5.031], [7.639, 6.515, 5.898], [2.276, 7.126, 1.342], [1.356, 1.88, 1.894], [0.63, 9.917, 7.632]], "Si": [[6.041, 5.044, 2.297], [0.953, 1.463, 7.972], [3.124, 3.202, 8.913], [9.34, 6.341, 5.923], [8.238, 9.567, 2.145], [1.402, 1.936, 4.856], [4.275, 1.338, 4.033], [6.84, 5.281, 5.117], [6.889, 1.261, 5.921], [3.184, 8.115, 2.22], [8.283, 4.403, 0.63], [0.738, 3.368, 2.42], [0.175, 8.401, 7.976], [4.065, 5.009, 6.661], [1.071, 0.349, 2.469], [3.826, 8.405, 5.025]], "Ti": [[3.174, 7.732, 8.12], [5.581, 8.928, 0.113]]}}, "structure_relaxed_by_dft": {"cubic_cell_side_angstrom": 10.026, "positions_angstrom": {"Mg": [[5.897, 2.576, 8.735], [3.425, 1.138, 0.656], [8.116, 2.809, 3.525], [6.024, 2.074, 1.438], [0.669, 5.356, 8.588], [7.824, 7.127, 9.896], [6.251, 7.942, 3.336], [0.727, 8.029, 0.506], [8.885, 1.874, 0.33], [1.864, 5.717, 4.149], [2.932, 5.236, 1.057], [8.829, 9.572, 5.267], [8.802, 3.183, 6.676], [6.437, 7.993, 6.799]], "N": [[9.883, 9.493, 1.732], [9.272, 3.532, 1.699], [2.351, 1.707, 8.849], [1.391, 7.347, 8.528]], "O": [[0.472, 3.018, 4.039], [9.64, 2.184, 8.525], [9.546, 7.927, 6.515], [5.515, 4.938, 5.949], [7.773, 1.097, 1.918], [5.296, 7.848, 5.146], [0.954, 0.484, 4.136], [4.767, 8.337, 1.929], [7.186, 5.553, 1.202], [7.37, 3.232, 9.972], [4.156, 6.246, 7.775], [2.227, 4.469, 9.394], [1.807, 4.545, 2.472], [3.042, 8.47, 6.429], [9.103, 5.493, 9.742], [6.438, 3.527, 2.664], [3.815, 8.824, 9.444], [2.97, 7.587, 3.798], [5.701, 0.693, 9.934], [7.26, 8.545, 1.246], [0.96, 2.085, 6.383], [6.486, 5.941, 3.643], [6.94, 2.317, 7.153], [3.852, 9.857, 4.365], [4.459, 1.484, 2.455], [7.078, 9.753, 6.355], [0.066, 6.299, 4.536], [4.337, 2.926, 0.018], [4.611, 5.44, 1.862], [9.65, 5.135, 6.956], [2.844, 5.19, 5.705], [6.34, 7.924, 8.806], [2.474, 9.621, 1.966], [8.321, 1.52, 5.113], [5.632, 1.617, 4.916], [9.191, 8.349, 9.216], [7.902, 9.012, 3.641], [2.988, 2.199, 4.597], [4.046, 3.617, 7.605], [7.894, 4.109, 5.038], [7.636, 6.522, 5.898], [2.288, 7.124, 1.332], [1.359, 1.865, 1.904], [0.633, 9.912, 7.642]], "Si": [[6.048, 5.034, 2.308], [0.96, 1.465, 7.96], [3.14, 3.192, 8.942], [9.337, 6.335, 5.912], [8.226, 9.557, 2.139], [1.414, 1.942, 4.844], [4.288, 1.345, 4.038], [6.835, 5.284, 5.123], [6.895, 1.277, 5.92], [3.186, 8.119, 2.217], [8.294, 4.429, 0.642], [0.738, 3.364, 2.425], [0.17, 8.394, 7.964], [4.06, 5.0, 6.684], [1.071, 0.322, 2.473], [3.803, 8.404, 5.019]], "Ti": [[3.15, 7.735, 8.109], [5.574, 8.941, 0.08]]}}, "run_times": ["a learned potential's quench at 7 K/ps in LAMMPS, 4 melts to a run, 4 runs (399 to 402 atoms): 4,935 to 5,025 s each on 4 vCPUs (AMD EPYC).", "a learned potential's quench of 6 small cells in LAMMPS (78 atoms): 260 s on 4 vCPUs (AMD EPYC).", "r²SCAN relaxation, 6 runs (78 to 80 atoms): 37 to 82 s each on 16 vCPUs (AMD EPYC, Intel Xeon).", "r²SCAN single point, 6 runs (78 to 80 atoms): 6 to 18 s each on 16 vCPUs (AMD EPYC, Intel Xeon).", "HSE06 single point, 6 runs (78 to 80 atoms): 12 to 21 s each on 16 vCPUs (AMD EPYC)."]}